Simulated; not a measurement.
{"series": "Adsorption of SiHx on bare monoclinic ZrO₂(-111)", "what_changes": "the number of H", "about": "These values are gathered from the members' own records, and the series may have further members that aren't given here. A pair of members is compared in the methods that have both. The methods disagree on it if two put it in opposite orders, each by more than any stated margin, and it's otherwise too close to tell if one is within that margin. Signs are counted likewise. A percentage is null where the mean size is within the margin. Agreement between methods doesn't show that they're right.", "quantities": [{"quantity": "adsorption energy, in eV", "methods_and_checks": ["Plane-wave PAW DFT, with one adsorbate in a periodic slab's cell. A learned potential proposed the poses, r²SCAN+rVV10 relaxed the best, and the other functionals took its lowest structure, which they relaxed again on metals and left as it was elsewhere, so another form may be lower in them. Each value is for the lowest structure found in which the adsorbate stays whole, counted from the clean slab and the free adsorbate, and is negative for binding. A member that reacted in every start, or in effect in its lowest structure, is missing. Reactions weren't searched for and no barrier was calculated, so a member with no remark on a lower product may be only metastable too. Members can also differ in their cell, as each one's coverage shows, and unlike surfaces in their slab's thickness and in how fully they're ended."], "members": [{"member": "SiH2", "note": "0.8 per nm²; Si bonded to the surface's O at 1.71 Å; its class is unchecked against measurements", "r²SCAN+rVV10": -2.81, "rev-vdW-DF2": -2.52, "RPBE-D3": -2.35, "HSE06-D3": -2.86, "ωB97M-V": -2.65}, {"member": "SiH3", "note": "0.8 per nm²; Si bonded to the surface's O at 1.63 Å; its class is unchecked against measurements", "r²SCAN+rVV10": -1.75, "rev-vdW-DF2": -1.63, "RPBE-D3": -1.44, "HSE06-D3": -1.9, "ωB97M-V": -1.89}, {"member": "SiH4", "note": "0.8 per nm²; Si bonded to the surface's O at 1.73 Å; the search also met a lower product of a reaction, at -0.81 eV in r²SCAN+rVV10; its class is unchecked against measurements", "r²SCAN+rVV10": -0.7, "rev-vdW-DF2": -0.44, "RPBE-D3": -0.3, "HSE06-D3": -0.88, "ωB97M-V": -0.71}], "agreement": {"margin": 0.05, "all methods": {"on_each_member's_sign": {"agree": 3, "disagree": 0}, "on_each_pair's_order": {"agree": 3, "disagree": 0}}, "rev-vdW-DF2 against r²SCAN+rVV10": {"on_each_member's_sign": {"agree": 3, "disagree": 0}, "on_each_pair's_order": {"agree": 3, "disagree": 0}, "mean_difference": 0.223, "mean_absolute_difference_as_percent_of_the_mean_size": 12.7, "mean_absolute_difference_in_changes_between_members_as_percent_of_their_mean_size": 8.1}, "RPBE-D3 against r²SCAN+rVV10": {"on_each_member's_sign": {"agree": 3, "disagree": 0}, "on_each_pair's_order": {"agree": 3, "disagree": 0}, "mean_difference": 0.39, "mean_absolute_difference_as_percent_of_the_mean_size": 22.2, "mean_absolute_difference_in_changes_between_members_as_percent_of_their_mean_size": 7.1}, "HSE06-D3 against r²SCAN+rVV10": {"on_each_member's_sign": {"agree": 3, "disagree": 0}, "on_each_pair's_order": {"agree": 3, "disagree": 0}, "mean_difference": -0.127, "mean_absolute_difference_as_percent_of_the_mean_size": 7.2, "mean_absolute_difference_in_changes_between_members_as_percent_of_their_mean_size": 6.2}, "ωB97M-V against r²SCAN+rVV10": {"on_each_member's_sign": {"agree": 3, "disagree": 0}, "on_each_pair's_order": {"agree": 3, "disagree": 0}, "mean_difference": 0.00333, "mean_absolute_difference_as_percent_of_the_mean_size": 5.9, "mean_absolute_difference_in_changes_between_members_as_percent_of_their_mean_size": 14.2}}}]}